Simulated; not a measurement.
{"formula": "FrCr5S8", "space_group": "C2/m", "property": "magnetic ground state among collinear orders", "method": {"name": "r²SCAN", "program": "dft", "known_error": "On insulators without a U in our tests, it told rightly whether a magnet has a net moment or is an antiferromagnet in 124 of 135, missed measured ordered moments by 0.4 μB on average, and gave an order to 9 of 22 that really have none."}, "notes": ["The moments are spins alone, and a site's is that within a sphere whose radius is about 0.4 of its atom's shortest bond.", "A label such as Cr1 counts that element's sites, in the structure's order.", "The values with spin–orbit coupling rest on a further run, with no atom moved and the spins started along c. All the others leave it out.", "Nearly all the compounds of Fr from which the hull is built are copies of like elements' compounds, so a missing competing phase is likelier than usual."], "caution": "Some of these results are doubtful; see the notes after them.", "structure": {"cell": {"a": 18.101, "b": 3.53, "c": 8.863, "beta": 105.32}, "sites": [["Fr", "2a", 0, 0, 0], ["Cr", "2d", 0, 0.5, 0.5], ["Cr", "4i", 0.1622, 0, 0.4862], ["Cr", "4i", 0.2058, 0, 0.8327], ["S", "4i", 0.0763, 0, 0.6488], ["S", "4i", 0.2593, 0, 0.3399], ["S", "4i", 0.3264, 0, 0.0179], ["S", "4i", 0.4099, 0, 0.6569]], "relaxed_in": "r²SCAN", "starting_structure": "a guess, made by putting other elements into another crystal's structure, with its cell estimated from like compounds, by learned potentials and a fit to DFT's volumes"}, "values": {"magnetic_order": "antiferromagnetic", "kind_of_order_is_decided_in_this_method": true, "net_moment_μB_per_formula_unit": 0.0, "site_moments_μB": {"Cr1": [2.76, -2.76], "Cr2": [2.71, -2.71], "Cr3": [2.74, -2.74], "S1": [0.05, -0.05], "S3": [0.11, -0.11], "S4": [0.08, -0.08]}, "with_spin_orbit": {"sizes_of_spin_moments_μB": {"Cr": 2.73}}, "without_it_on_the_same_k_points": {"sizes_of_spin_moments_μB": {"Cr": 2.73}}, "list_of_orders": [{"order": "the ground state's order (spins opposed in all of the Cr2–Cr3 pairs at 3.05 Å, none of the Cr1–Cr2 pairs at 3.44 Å, all of the Cr2–Cr2 pairs at 3.64 Å, all of the Cr1–Cr3 pairs at 4.48 Å and all of the Cr2–Cr3 pairs at 4.66 Å)", "energy_meV_per_magnetic_atom": -7.7}, {"order": "spins opposed in all of the Cr2–Cr3 pairs at 3.05 Å, none of the Cr1–Cr2 pairs at 3.44 Å, none of the Cr2–Cr2 pairs at 3.64 Å, all of the Cr1–Cr3 pairs at 4.48 Å and all of the Cr2–Cr3 pairs at 4.66 Å", "energy_meV_per_magnetic_atom": -0.4}, {"order": "parallel spins", "energy_meV_per_magnetic_atom": 0}]}, "ground_state": {"method": "r²SCAN", "program": "dft", "energy_above_hull_meV_per_atom": 0}, "notes_on_the_results": {"notes": ["By their coarse meshes of k-points, the list's energies can be several meV off.", "Spins are opposed in all of the Cr2–Cr3 pairs at 2.96 Å and in none of the Cr1–Cr2 pairs at 3.46 Å.", "This is the lowest state found from 32 collinear starts. The list's distances and energies, per Cr, are from rougher runs with fewer k-points, on the structure relaxed from parallel spins. With the two compared states relaxed and with the full k-points, this state lies 14.0 meV per Cr below parallel spins. The list leaves out further states, from +0.3 up.", "Without a U, the gap in r²SCAN of a compound with moments on an open d shell can be several times too narrow."]}}